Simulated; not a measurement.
{"formula": "La4In3Si", "space_group": "Pmm2", "property": "magnetic ground state among collinear orders", "method": {"name": "r²SCAN", "program": "dft", "known_error": "On metals with no moment on V to Ni or in an f shell in our tests, it told rightly whether a magnet has a net moment or is an antiferromagnet in 4 of 7, gave moments to 7 of 18 that have no magnetic order, and made weak magnets' moments several times too large. Its competing phases and elements may have used any of our builds. Put on one zero, their energies agreed within 0.13 meV per atom in nine of ten, but about one magnetic run in fifty ended in another state."}, "notes": ["The moments are spins alone, and a site's is that within a sphere whose radius is about 0.4 of its atom's shortest bond.", "A label such as La1 counts that element's sites, in the structure's order.", "r²SCAN can give a metal moments that are too large, or that the real one lacks, and can choose the wrong order."], "caution": "Some of these results are doubtful; see the notes after them.", "structure": {"cell": {"a": 4.436, "b": 4.756, "c": 11.907}, "sites": [["La", "1a", 0, 0, 0], ["La", "1b", 0, 0.5, 0.4974], ["La", "1c", 0.5, 0, 0.268], ["La", "1d", 0.5, 0.5, 0.7888], ["In", "1a", 0, 0, 0.716], ["In", "1b", 0, 0.5, 0.2061], ["In", "1c", 0.5, 0, 0.559], ["Si", "1d", 0.5, 0.5, 0.063]], "relaxed_in": "r²SCAN", "starting_structure": "a guess, made by putting other elements into a known structure and scaling its cell"}, "values": {"magnetic_order": "antiferromagnetic", "kind_of_order_is_decided_in_this_method": false, "net_moment_μB_per_formula_unit": 0.0, "site_moments_μB": {"La1": [0.19, -0.19], "La2": [0.06, -0.06], "La3": [0.11, -0.11], "La4": [0.16, -0.16]}, "list_of_orders": [{"order": "spins opposed in half of the La1–La4 pairs at 9.94 Å (0.2 μB on only 3/4 of the La)", "energy_meV_per_magnetic_atom": -1.0}, {"order": "the ground state's order (spins opposed in all of the La1–La4 pairs at 9.94 Å)", "energy_meV_per_magnetic_atom": -0.6}, {"order": "parallel spins (0.2 μB on only half of the La)", "energy_meV_per_magnetic_atom": 0}, {"order": "no moments", "energy_meV_per_magnetic_atom": 35}]}, "ground_state": {"method": "r²SCAN", "program": "dft", "energy_above_hull_meV_per_atom": 34}, "notes_on_the_results": {"notes": ["By their coarse meshes of k-points, the list's energies can be several meV off.", "The magnetic order is undecided, since the lowest states are too close to rank with confidence. One of them has a net moment of 1.6 μB per formula unit, and the values are for another. Spins are parallel out to 6.50 Å, and opposed in all of the La3–La4 pairs at 6.64 Å and in none of the La1–La3 pairs at 7.38 Å. The spins form (001) layers 2.5 to 6.2 Å apart, three up and three down.", "This is the lowest state found from 11 collinear starts. The list's distances and energies, per magnetic atom, are from rougher runs with fewer k-points, on the structure relaxed from parallel spins. With the full k-points, and relaxed only where that promised a gain, this state lies 1.4 meV per magnetic atom below parallel spins. Relaxing this order promised next to no gain, so its structure is the one to which the parallel start relaxed. The order that is lowest in the list ends 0.6 meV per magnetic atom above this one. The atoms that count as magnetic here are 3/4 of the La."]}}